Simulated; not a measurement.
{"film": "amorphous In–Zn oxide (In:Zn = 1:3)", "defect": "an added O₂ molecule", "series": "O₂ molecules in amorphous In–Zn oxide (In:Zn = 1:3), from site to site", "method": "Plane-wave PAW DFT in our DFT code, at the one k-point (¼, ¼, ¼) and at the film's own fixed lattice. r²SCAN found the structures, with the middle of a smooth cutoff at 330 eV in the searches and then at 540 eV. HSE06, DD-PBE0 and HISS are single points at those structures, at 510 eV. DD-PBE0 has 1/ε∞ = 0.252 of exact exchange, by the film's calculated ε∞, and HISS is a double range-separated hybrid. An even number of electrons was relaxed without spin, and then tested for a lower magnetic state in r²SCAN, but not in the hybrids. \"HSE06, relaxed\" is no single point, but has each structure converged again in HSE06. At each charge DFT relaxed starting structures about the site. Where a first round of those gave a form of the wanted sort, with an even number of electrons, a learned potential proposed more. The lowest form of that sort was taken, which needn't be the lowest in the cell. Where hops were searched, it then settled, step by step, into any lower minimum that it reaches with its charge kept, either over less than 0.2 eV or, if that minimum is no hop away, by a way no higher than its lowest hop. The film wasn't annealed about it. The two added O stay bonded: as a molecule at 0, a superoxide at −1 and a peroxide at −2. Unlike other even forms, the molecule was relaxed with spin, as a triplet, and has to keep at least 1.4 of its spin of 2 on its own atoms. Two separate added O may lie lower, and so may the charge −4, as two oxide ions. The first starts lay within about 3.5 Å of the chosen O, and were followed wherever they relaxed to. No dispersion correction was added, which would lower a molecule's energy in the film. Its turning and rattling are treated as harmonic vibrations, which is crude in a wide void. A hop moves the defect by over 1.5 Å, or changes which anions are bonded to each other. It keeps its charge all the way, and in r²SCAN has a barrier back of at least 0.15 eV. Ways on which the charge leaves for a band weren't aimed at, and don't count. A hop may only cross the void that it's in, and leaving that can take several times as much, so the lowest doesn't show how mobile it is. It starts beside its cell's widest void, so the barriers to leaving that are probably higher than those between narrower places. Only the triplet's moves to other voids were aimed at, and at most sites only to those in which the molecule has at least 1.6 of its spin. That shuts out narrow voids, and any where it shares its spin with the film's O. A way counts if it keeps 1.4 at every minimum, though it may have less at a saddle. Splitting, or bonding to the film's O as a singlet, may be easier. A hop's barrier is r²SCAN's highest saddle over the start, with no zero-point energy or correction for images. Where it has several, those within 0.1 eV of that one were tested too, and some lower ones, as where its prefactor is large. Its rate adds the waiting time over any of them that lengthens the wait by a quarter or more in some method. An untested one may still be the slowest. A rate is along that one way, and counts no time in any minimum but the start. A hop's end may fall further. A single hop may be undone, so these aren't the activation energies of diffusion. Climbing-image nudged elastic bands (NEBs) ran towards the likeliest neighbouring minima. A saddle was sought at each hump, and any that converged was relaxed down both sides, until saddles, or NEBs with no hump, joined the two ends, or a few rounds had run. The lowest hops found are given, with each sort of end in turn. Rates are from harmonic transition-state theory with quantum modes and no thermal expansion, times Skodje and Truhlar's tunnelling factor for a parabolic barrier. A prefactor is one saddle's rate divided by exp(−barrier/kT), so it includes the zero-point energy, which the barrier leaves out. Every method's rate has r²SCAN's prefactor, in which any other mode within 15 cm⁻¹ of zero counts as 15. The modes are the whole cell's, at the lower cutoff. Structures and charges are r²SCAN's. A way that was still unjoined after a few rounds of NEBs was dropped, unless those put it under every joined hop, in which case more were run. In, Ga and Zn count as bonded to O, F or N within 2.65, 2.35 and 2.5 Å, and to Cl within 0.35 more. Two anions are bonded within 2.1 Å, or 2.3 with Cl. A metal's count of O leaves out an added O₂. Its bond to O is broken or made if it passes that length by 0.15 Å on both sides.", "film's_making": "The film is modelled by 7 cubic, periodic and stoichiometric cells of 153 atoms, with no surface and no hydrogen of their own. A learned potential cooled each from a melt, at 30 K/ps from 1,900 to 700 K, at no pressure. Most compositions were cooled more slowly, but those like this one then tend to crystallise. 3 more of this film's cells were dropped for beginning to crystallise. r²SCAN relaxed the cells to zero pressure, though a cube keeps a shear stress of about 1 GPa, and aged them: it put a vacancy (neutral, and +2) or a proton at each O, or a hydride beside each metal atom, relaxed, undid that and relaxed again, and kept any form that was over 0.04 eV lower with no O–O or metal–metal bond. A wider search can still find lower ones. A sputtered or ALD film isn't made so, and its structure may differ.", "known_errors": "At 14 sites of seven such defects in two compositions, r²SCAN's search was repeated with about twice the starts and paths. Two, of F and Cl in an O's place, found lower starts and hadn't ended. Of the others' 14 lowest barriers, eight stayed within 0.05 eV, and six fell, by 3 to 23%, so a lower hop is often missed. Converged again in cells four times as large, in r²SCAN at the lower cutoff, 13 barriers moved by 0.06 eV (root mean square; 4% of their mean), and one of them by about 20%. Another, which moves 26 atoms, didn't converge there. At the same structures, 94 r²SCAN barriers, none of them O₂'s, differed in VASP by 0.05 eV (root mean square; 4% of their mean), and the oxide ion's by 9%. Against the RPA at the same structures, 131 barriers of F, Cl, N₂ and the oxide ion differed by 8% in r²SCAN, 4% in HSE06, 5% in DD-PBE0 and 14% in HISS (root mean squares, over their mean of 1.3 eV). These defects' prefactors weren't tested, and nor was the harmonic approximation.", "lab_check": "We know of no measured barrier or rate that is surely this defect's, so these values are unchecked.", "cell": {"atoms": "In18 Zn54 O81", "side_Å": 12.27, "film's_density_g/cm³": 6.03}, "site": "cell 2, site 117, an O that was chosen beside its cell's widest void", "charges": [{"charge": "0", "start": {"it_is": "a triplet O₂ molecule", "bonds": ["O–O at 1.229 Å"], "its_anions": [{"atom": "O", "its_metals_(and_how_many_O_each_has)": "Zn at 2.36 Å (4 O)", "Bader_charge_e": -0.19, "spin": 0.75}, {"atom": "O", "its_metals_(and_how_many_O_each_has)": "Zn at 2.31 Å (4 O)", "Bader_charge_e": -0.09, "spin": 0.87}]}, "other_charges'_lowest_forms,_with_electrons_at_the_conduction_edge": {"−1": {"away_Å": 0.3, "over_this_start,_with_that_move_but_no_barrier_eV": {"r²SCAN": -0.61, "HSE06": -1.0, "DD-PBE0": -1.32, "HISS": -1.57, "HSE06, relaxed": -0.99}}, "−2": {"away_Å": 0.5, "over_this_start,_with_that_move_but_no_barrier_eV": {"r²SCAN": -0.93, "HSE06": -1.55, "DD-PBE0": -2.19, "HISS": -2.59, "HSE06, relaxed": -1.57}}}, "search": "12 relaxations at neighbouring places, 2 NEBs and 3 saddles, some of which may be the same", "hops": "None with a converged saddle, and its charge and spin kept all the way, was found within about 3.5 eV, which doesn't show that there is none.", "notes": ["r²SCAN's search found a way at about 0.22 eV on which its charge or spin doesn't stay in place, and which isn't counted.", "In r²SCAN, HSE06, DD-PBE0, HISS and relaxed HSE06, another charge's lowest form lies under this one, so it may sooner change its charge in a film that has free electrons. Doing so in place may take more."]}], "note_on_the_runs": "A run of rough relaxations has up to four, with the time of all and the steps of the longest.", "run_times": ["rough r²SCAN relaxations of a search, in our DFT code, 3 runs (155 atoms): 732 to 1,186 s each on 8 vCPUs (AMD EPYC, Intel Xeon).", "rough r²SCAN bands, with their saddles and descents, in our DFT code, 2 runs (155 atoms): 3,276 to 18,877 s each on 8 vCPUs (Intel Xeon)."]}